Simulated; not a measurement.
{"formula": "Bi10O12(SeO4)3", "space_group": "C2", "property": "infrared spectrum", "method": {"name": "r²SCAN, from the harmonic vibrations at Γ and the Born charges", "program": "dft", "known_error": "In our tests of r²SCAN on 200 measured infrared and Raman lines of 41 crystals, half of the frequencies were within 1.6% and nine in ten within 7%, soft ones worst, but no intensity was compared with a measurement."}, "notes": ["By symmetry, the optical modes are 53A + 55B, seen in both Raman and infrared spectra.", "Only a few kinds of bond are examined in naming a mode's motion, so it may also stretch others.", "The lines are at their harmonic, transverse frequencies. Stability away from Γ wasn't calculated. Intensities are areas, averaged over directions and for a mole of the formula as it's written. A relative one has the largest as 100. Brackets give the direction of the field that is absorbed. Only the main shares of the kinetic energy are given.", "r²SCAN can greatly overstate the polar distortion of a salt of Pb or Bi, and the frequencies and the static permittivity may then be well off.", "The values leave out spin–orbit coupling.", "The remaining notes are on the crystal's structure and ground state.", "With spin–orbit coupling a gap in r²SCAN is usually too narrow, so it needn't be nearer the real one than the gap without."], "caution": "Some of these results are doubtful; see the notes after them.", "structure": {"cell": {"a": 23.791, "b": 5.706, "c": 8.502, "beta": 97}, "sites": [["Bi", "4c", 0.0347, 0, 0.3156], ["Bi", "4c", 0.077, 0.4985, 0.5877], ["Bi", "4c", 0.1463, 0.4959, 0.2398], ["Bi", "4c", 0.1933, 0.9236, 0.5443], ["Bi", "4c", 0.2412, 0.4961, 0.8152], ["Se", "2a", 0, 0.4875, 0], ["Se", "4c", 0.1304, 0.9728, 0.9177], ["O", "2b", 0, 0.2064, 0.5], ["O", "2b", 0, 0.7231, 0.5], ["O", "4c", 0.0201, 0.3278, 0.8553], ["O", "4c", 0.0526, 0.6543, 0.079], ["O", "4c", 0.0798, 0.9031, 0.7759], ["O", "4c", 0.1007, 0.274, 0.3942], ["O", "4c", 0.1077, 0.7578, 0.4154], ["O", "4c", 0.1127, 0.0972, 0.0794], ["O", "4c", 0.1686, 0.7366, 0.9735], ["O", "4c", 0.1739, 0.1518, 0.8371], ["O", "4c", 0.1771, 0.5726, 0.6336], ["O", "4c", 0.2207, 0.7593, 0.3395], ["O", "4c", 0.2235, 0.2758, 0.3129]], "relaxed_in": "r²SCAN", "starting_structure": "a guess, made by putting other elements into another crystal's structure, and relaxing or resizing it with learned potentials"}, "values": {"infrared_active_lines": 108, "strongest_line_cm-1": 865, "its_intensity_km_per_mol": 2633, "total_intensity_km_per_mol": 31586, "highest_polar_longitudinal_frequency_cm-1": 904, "lines": [{"frequency_cm-1": 31, "symmetry": "B (⊥ b)", "relative_intensity": 2, "raman_active": true, "kinetic_energy": "O 65%, Bi 20%, Se 15%"}, {"frequency_cm-1": 40, "symmetry": "A (∥ b)", "relative_intensity": 1, "raman_active": true, "kinetic_energy": "O 57%, Bi 24%, Se 19%"}, {"frequency_cm-1": 43, "symmetry": "B (⊥ b)", "relative_intensity": 1, "raman_active": true, "kinetic_energy": "Bi 89%"}, {"frequency_cm-1": 48, "symmetry": "B (⊥ b)", "relative_intensity": 2, "raman_active": true, "kinetic_energy": "Bi 64%, O 26%"}, {"frequency_cm-1": 50, "symmetry": "A (∥ b)", "relative_intensity": 0, "raman_active": true, "kinetic_energy": "Bi 71%, O 23%"}, {"frequency_cm-1": 53, "symmetry": "A (∥ b)", "relative_intensity": 0, "raman_active": true, "kinetic_energy": "Bi 80%"}, {"frequency_cm-1": 54, "symmetry": "B (⊥ b)", "relative_intensity": 6, "raman_active": true, "kinetic_energy": "Bi 82%"}, {"frequency_cm-1": 58, "symmetry": "A (∥ b)", "relative_intensity": 0, "raman_active": true, "kinetic_energy": "Bi 90%"}, {"frequency_cm-1": 62, "symmetry": "B (⊥ b)", "relative_intensity": 3, "raman_active": true, "kinetic_energy": "Bi 84%"}, {"frequency_cm-1": 67, "symmetry": "A (∥ b)", "relative_intensity": 8, "raman_active": true, "kinetic_energy": "Bi 44%, O 36%, Se 20%"}, {"frequency_cm-1": 68, "symmetry": "A (∥ b)", "relative_intensity": 0, "raman_active": true, "kinetic_energy": "Bi 90%"}, {"frequency_cm-1": 68, "symmetry": "B (⊥ b)", "relative_intensity": 8, "raman_active": true, "kinetic_energy": "Bi 40%, O 32%, Se 28%"}, {"frequency_cm-1": 71, "symmetry": "B (⊥ b)", "relative_intensity": 0, "raman_active": true, "kinetic_energy": "Bi 85%"}, {"frequency_cm-1": 73, "symmetry": "A (∥ b)", "relative_intensity": 0, "raman_active": true, "kinetic_energy": "Bi 77%, O 17%"}, {"frequency_cm-1": 79, "symmetry": "B (⊥ b)", "relative_intensity": 9, "raman_active": true, "kinetic_energy": "Bi 48%, O 40%"}, {"frequency_cm-1": 80, "symmetry": "B (⊥ b)", "relative_intensity": 18, "raman_active": true, "kinetic_energy": "Bi 51%, O 25%, Se 24%"}, {"frequency_cm-1": 81, "symmetry": "B (⊥ b)", "relative_intensity": 3, "raman_active": true, "kinetic_energy": "Bi 77%, O 16%"}, {"frequency_cm-1": 83, "symmetry": "A (∥ b)", "relative_intensity": 2, "raman_active": true, "kinetic_energy": "Bi 73%, O 17%"}, {"frequency_cm-1": 86, "symmetry": "A (∥ b)", "relative_intensity": 3, "raman_active": true, "kinetic_energy": "Bi 42%, O 38%, Se 20%"}, {"frequency_cm-1": 91, "symmetry": "B (⊥ b)", "relative_intensity": 3, "raman_active": true, "kinetic_energy": "Bi 69%, O 29%"}, {"frequency_cm-1": 91, "symmetry": "A (∥ b)", "relative_intensity": 2, "raman_active": true, "kinetic_energy": "Bi 79%, O 16%"}, {"frequency_cm-1": 93, "symmetry": "B (⊥ b)", "relative_intensity": 8, "raman_active": true, "kinetic_energy": "O 49%, Bi 33%, Se 18%"}, {"frequency_cm-1": 96, "symmetry": "A (∥ b)", "relative_intensity": 15, "raman_active": true, "kinetic_energy": "O 47%, Se 29%, Bi 24%", "motion": "shifts SeO₄ groups"}, {"frequency_cm-1": 99, "symmetry": "A (∥ b)", "relative_intensity": 0, "raman_active": true, "kinetic_energy": "Bi 76%, O 17%"}, {"frequency_cm-1": 100, "symmetry": "B (⊥ b)", "relative_intensity": 12, "raman_active": true, "kinetic_energy": "Bi 59%, O 25%, Se 16%"}, {"frequency_cm-1": 100, "symmetry": "A (∥ b)", "relative_intensity": 1, "raman_active": true, "kinetic_energy": "Bi 50%, O 37%"}, {"frequency_cm-1": 104, "symmetry": "B (⊥ b)", "relative_intensity": 8, "raman_active": true, "kinetic_energy": "Bi 42%, O 34%, Se 24%"}, {"frequency_cm-1": 109, "symmetry": "B (⊥ b)", "relative_intensity": 2, "raman_active": true, "kinetic_energy": "Bi 82%, O 15%"}, {"frequency_cm-1": 113, "symmetry": "A (∥ b)", "relative_intensity": 0, "raman_active": true, "kinetic_energy": "Bi 83%, O 15%"}, {"frequency_cm-1": 116, "symmetry": "B (⊥ b)", "relative_intensity": 7, "raman_active": true, "kinetic_energy": "O 64%, Se 19%, Bi 17%"}, {"frequency_cm-1": 123, "symmetry": "A (∥ b)", "relative_intensity": 5, "raman_active": true, "kinetic_energy": "Bi 62%, O 25%"}, {"frequency_cm-1": 124, "symmetry": "B (⊥ b)", "relative_intensity": 16, "raman_active": true, "kinetic_energy": "O 62%, Bi 37%"}, {"frequency_cm-1": 128, "symmetry": "A (∥ b)", "relative_intensity": 0, "raman_active": true, "kinetic_energy": "Bi 50%, O 37%"}, {"frequency_cm-1": 131, "symmetry": "B (⊥ b)", "relative_intensity": 2, "raman_active": true, "kinetic_energy": "O 45%, Bi 37%, Se 18%"}, {"frequency_cm-1": 131, "symmetry": "A (∥ b)", "relative_intensity": 3, "raman_active": true, "kinetic_energy": "O 71%, Se 16%", "motion": "turns SeO₄ groups"}, {"frequency_cm-1": 136, "symmetry": "B (⊥ b)", "relative_intensity": 4, "raman_active": true, "kinetic_energy": "O 64%, Bi 25%"}, {"frequency_cm-1": 138, "symmetry": "A (∥ b)", "relative_intensity": 1, "raman_active": true, "kinetic_energy": "O 58%, Bi 37%"}, {"frequency_cm-1": 140, "symmetry": "B (⊥ b)", "relative_intensity": 4, "raman_active": true, "kinetic_energy": "Bi 55%, O 37%"}, {"frequency_cm-1": 144, "symmetry": "A (∥ b)", "relative_intensity": 0, "raman_active": true, "kinetic_energy": "Bi 74%, O 22%"}, {"frequency_cm-1": 144, "symmetry": "B (⊥ b)", "relative_intensity": 1, "raman_active": true, "kinetic_energy": "Bi 68%, O 29%"}, {"frequency_cm-1": 154, "symmetry": "A (∥ b)", "relative_intensity": 1, "raman_active": true, "kinetic_energy": "Bi 73%, O 26%"}, {"frequency_cm-1": 156, "symmetry": "A (∥ b)", "relative_intensity": 0, "raman_active": true, "kinetic_energy": "Bi 92%"}, {"frequency_cm-1": 157, "symmetry": "B (⊥ b)", "relative_intensity": 0, "raman_active": true, "kinetic_energy": "O 61%, Bi 34%"}, {"frequency_cm-1": 162, "symmetry": "B (⊥ b)", "relative_intensity": 0, "raman_active": true, "kinetic_energy": "O 64%, Bi 28%"}, {"frequency_cm-1": 165, "symmetry": "A (∥ b)", "relative_intensity": 0, "raman_active": true, "kinetic_energy": "O 90%", "motion": "turns SeO₄ groups"}, {"frequency_cm-1": 177, "symmetry": "B (⊥ b)", "relative_intensity": 1, "raman_active": true, "kinetic_energy": "O 80%, Bi 19%"}, {"frequency_cm-1": 184, "symmetry": "A (∥ b)", "relative_intensity": 2, "raman_active": true, "kinetic_energy": "O 85%"}, {"frequency_cm-1": 204, "symmetry": "A (∥ b)", "relative_intensity": 2, "raman_active": true, "kinetic_energy": "O 70%, Bi 29%"}, {"frequency_cm-1": 210, "symmetry": "B (⊥ b)", "relative_intensity": 100, "raman_active": true, "kinetic_energy": "O 83%, Bi 16%", "motion": "stretches Bi–O"}, {"frequency_cm-1": 225, "symmetry": "A (∥ b)", "relative_intensity": 3, "raman_active": true, "kinetic_energy": "O 84%, Bi 16%"}, {"frequency_cm-1": 229, "symmetry": "B (⊥ b)", "relative_intensity": 5, "raman_active": true, "kinetic_energy": "O 79%, Bi 20%"}, {"frequency_cm-1": 236, "symmetry": "B (⊥ b)", "relative_intensity": 0, "raman_active": true, "kinetic_energy": "O 85%", "motion": "stretches Bi–O"}, {"frequency_cm-1": 251, "symmetry": "B (⊥ b)", "relative_intensity": 11, "raman_active": true, "kinetic_energy": "O 91%"}, {"frequency_cm-1": 258, "symmetry": "A (∥ b)", "relative_intensity": 44, "raman_active": true, "kinetic_energy": "O 89%", "motion": "stretches Bi–O"}, {"frequency_cm-1": 270, "symmetry": "B (⊥ b)", "relative_intensity": 22, "raman_active": true, "kinetic_energy": "O 93%", "motion": "stretches Bi–O"}, {"frequency_cm-1": 272, "symmetry": "A (∥ b)", "relative_intensity": 15, "raman_active": true, "kinetic_energy": "O 93%", "motion": "stretches Bi–O"}, {"frequency_cm-1": 281, "symmetry": "A (∥ b)", "relative_intensity": 58, "raman_active": true, "kinetic_energy": "O 88%"}, {"frequency_cm-1": 285, "symmetry": "B (⊥ b)", "relative_intensity": 3, "raman_active": true, "kinetic_energy": "O 96%"}, {"frequency_cm-1": 305, "symmetry": "A (∥ b)", "relative_intensity": 0, "raman_active": true, "kinetic_energy": "O 98%", "motion": "bends SeO₄ groups"}, {"frequency_cm-1": 313, "symmetry": "B (⊥ b)", "relative_intensity": 11, "raman_active": true, "kinetic_energy": "O 97%", "motion": "bends SeO₄ groups"}, {"frequency_cm-1": 319, "symmetry": "A (∥ b)", "relative_intensity": 0, "raman_active": true, "kinetic_energy": "O 98%", "motion": "bends SeO₄ groups"}, {"frequency_cm-1": 329, "symmetry": "B (⊥ b)", "relative_intensity": 56, "raman_active": true, "kinetic_energy": "O 95%", "motion": "stretches Bi–O"}, {"frequency_cm-1": 330, "symmetry": "A (∥ b)", "relative_intensity": 0, "raman_active": true, "kinetic_energy": "O 98%", "motion": "bends SeO₄ groups"}, {"frequency_cm-1": 334, "symmetry": "B (⊥ b)", "relative_intensity": 4, "raman_active": true, "kinetic_energy": "O 96%", "motion": "bends SeO₄ groups"}, {"frequency_cm-1": 346, "symmetry": "A (∥ b)", "relative_intensity": 0, "raman_active": true, "kinetic_energy": "O 95%", "motion": "bends SeO₄ groups"}, {"frequency_cm-1": 362, "symmetry": "B (⊥ b)", "relative_intensity": 5, "raman_active": true, "kinetic_energy": "O 91%", "motion": "stretches Bi–O"}, {"frequency_cm-1": 365, "symmetry": "A (∥ b)", "relative_intensity": 2, "raman_active": true, "kinetic_energy": "O 95%", "motion": "stretches Bi–O"}, {"frequency_cm-1": 369, "symmetry": "A (∥ b)", "relative_intensity": 9, "raman_active": true, "kinetic_energy": "O 96%", "motion": "stretches Bi–O"}, {"frequency_cm-1": 374, "symmetry": "B (⊥ b)", "relative_intensity": 28, "raman_active": true, "kinetic_energy": "O 85%", "motion": "stretches Bi–O"}, {"frequency_cm-1": 382, "symmetry": "B (⊥ b)", "relative_intensity": 21, "raman_active": true, "kinetic_energy": "O 88%", "motion": "stretches Bi–O"}, {"frequency_cm-1": 383, "symmetry": "A (∥ b)", "relative_intensity": 3, "raman_active": true, "kinetic_energy": "O 82%, Se 17%", "motion": "bends SeO₄ groups"}, {"frequency_cm-1": 384, "symmetry": "A (∥ b)", "relative_intensity": 70, "raman_active": true, "kinetic_energy": "O 84%", "motion": "stretches Bi–O"}, {"frequency_cm-1": 390, "symmetry": "B (⊥ b)", "relative_intensity": 13, "raman_active": true, "kinetic_energy": "O 80%, Se 20%", "motion": "bends SeO₄ groups"}, {"frequency_cm-1": 393, "symmetry": "A (∥ b)", "relative_intensity": 30, "raman_active": true, "kinetic_energy": "O 89%", "motion": "stretches Bi–O"}, {"frequency_cm-1": 394, "symmetry": "B (⊥ b)", "relative_intensity": 4, "raman_active": true, "kinetic_energy": "O 90%", "motion": "stretches Bi–O"}, {"frequency_cm-1": 398, "symmetry": "A (∥ b)", "relative_intensity": 0, "raman_active": true, "kinetic_energy": "O 88%", "motion": "stretches Bi–O"}, {"frequency_cm-1": 400, "symmetry": "B (⊥ b)", "relative_intensity": 18, "raman_active": true, "kinetic_energy": "O 79%, Se 21%", "motion": "bends SeO₄ groups"}, {"frequency_cm-1": 401, "symmetry": "B (⊥ b)", "relative_intensity": 42, "raman_active": true, "kinetic_energy": "O 82%, Se 18%", "motion": "bends SeO₄ groups"}, {"frequency_cm-1": 402, "symmetry": "A (∥ b)", "relative_intensity": 1, "raman_active": true, "kinetic_energy": "O 84%, Se 16%", "motion": "bends SeO₄ groups"}, {"frequency_cm-1": 410, "symmetry": "B (⊥ b)", "relative_intensity": 0, "raman_active": true, "kinetic_energy": "O 81%, Se 18%", "motion": "bends SeO₄ groups"}, {"frequency_cm-1": 412, "symmetry": "A (∥ b)", "relative_intensity": 7, "raman_active": true, "kinetic_energy": "O 88%", "motion": "bends SeO₄ groups"}, {"frequency_cm-1": 427, "symmetry": "A (∥ b)", "relative_intensity": 8, "raman_active": true, "kinetic_energy": "O 98%", "motion": "stretches Bi–O"}, {"frequency_cm-1": 436, "symmetry": "B (⊥ b)", "relative_intensity": 20, "raman_active": true, "kinetic_energy": "O 99%", "motion": "stretches Bi–O"}, {"frequency_cm-1": 438, "symmetry": "A (∥ b)", "relative_intensity": 0, "raman_active": true, "kinetic_energy": "O 97%", "motion": "stretches Bi–O"}, {"frequency_cm-1": 441, "symmetry": "B (⊥ b)", "relative_intensity": 11, "raman_active": true, "kinetic_energy": "O 98%", "motion": "stretches Bi–O"}, {"frequency_cm-1": 458, "symmetry": "B (⊥ b)", "relative_intensity": 8, "raman_active": true, "kinetic_energy": "O 97%", "motion": "stretches Bi–O"}, {"frequency_cm-1": 480, "symmetry": "A (∥ b)", "relative_intensity": 0, "raman_active": true, "kinetic_energy": "O 98%", "motion": "stretches Bi–O"}, {"frequency_cm-1": 506, "symmetry": "B (⊥ b)", "relative_intensity": 56, "raman_active": true, "kinetic_energy": "O 97%", "motion": "stretches Bi–O"}, {"frequency_cm-1": 515, "symmetry": "A (∥ b)", "relative_intensity": 1, "raman_active": true, "kinetic_energy": "O 97%", "motion": "stretches Bi–O"}, {"frequency_cm-1": 520, "symmetry": "B (⊥ b)", "relative_intensity": 22, "raman_active": true, "kinetic_energy": "O 98%", "motion": "stretches Bi–O"}, {"frequency_cm-1": 525, "symmetry": "A (∥ b)", "relative_intensity": 0, "raman_active": true, "kinetic_energy": "O 97%", "motion": "stretches Bi–O"}, {"frequency_cm-1": 545, "symmetry": "A (∥ b)", "relative_intensity": 2, "raman_active": true, "kinetic_energy": "O 98%", "motion": "stretches Bi–O"}, {"frequency_cm-1": 553, "symmetry": "B (⊥ b)", "relative_intensity": 10, "raman_active": true, "kinetic_energy": "O 98%", "motion": "stretches Bi–O"}, {"frequency_cm-1": 573, "symmetry": "B (⊥ b)", "relative_intensity": 18, "raman_active": true, "kinetic_energy": "O 98%", "motion": "stretches Bi–O"}, {"frequency_cm-1": 620, "symmetry": "B (⊥ b)", "relative_intensity": 6, "raman_active": true, "kinetic_energy": "O 97%", "motion": "stretches Bi–O"}, {"frequency_cm-1": 630, "symmetry": "A (∥ b)", "relative_intensity": 3, "raman_active": true, "kinetic_energy": "O 97%", "motion": "stretches Bi–O"}, {"frequency_cm-1": 789, "symmetry": "B (⊥ b)", "relative_intensity": 5, "raman_active": true, "kinetic_energy": "O 81%, Se 19%", "motion": "stretches Se–O antisymmetrically"}, {"frequency_cm-1": 792, "symmetry": "A (∥ b)", "relative_intensity": 52, "raman_active": true, "kinetic_energy": "O 81%, Se 19%", "motion": "stretches Se–O antisymmetrically"}, {"frequency_cm-1": 814, "symmetry": "B (⊥ b)", "relative_intensity": 66, "raman_active": true, "kinetic_energy": "O 81%, Se 19%", "motion": "stretches Se–O antisymmetrically"}, {"frequency_cm-1": 822, "symmetry": "B (⊥ b)", "relative_intensity": 8, "raman_active": true, "kinetic_energy": "O 97%", "motion": "stretches Se–O"}, {"frequency_cm-1": 822, "symmetry": "A (∥ b)", "relative_intensity": 10, "raman_active": true, "kinetic_energy": "O 97%", "motion": "stretches Se–O"}, {"frequency_cm-1": 832, "symmetry": "A (∥ b)", "relative_intensity": 0, "raman_active": true, "kinetic_energy": "O 83%, Se 17%", "motion": "stretches Se–O antisymmetrically"}, {"frequency_cm-1": 833, "symmetry": "A (∥ b)", "relative_intensity": 7, "raman_active": true, "kinetic_energy": "O 84%, Se 16%", "motion": "stretches Se–O antisymmetrically"}, {"frequency_cm-1": 843, "symmetry": "A (∥ b)", "relative_intensity": 0, "raman_active": true, "kinetic_energy": "O 92%", "motion": "stretches Se–O"}, {"frequency_cm-1": 844, "symmetry": "B (⊥ b)", "relative_intensity": 4, "raman_active": true, "kinetic_energy": "O 78%, Se 22%", "motion": "stretches Se–O antisymmetrically"}, {"frequency_cm-1": 847, "symmetry": "B (⊥ b)", "relative_intensity": 9, "raman_active": true, "kinetic_energy": "O 79%, Se 20%", "motion": "stretches Se–O antisymmetrically"}, {"frequency_cm-1": 851, "symmetry": "A (∥ b)", "relative_intensity": 14, "raman_active": true, "kinetic_energy": "O 78%, Se 22%", "motion": "stretches Se–O antisymmetrically"}, {"frequency_cm-1": 865, "symmetry": "B (⊥ b)", "relative_intensity": 100, "raman_active": true, "kinetic_energy": "O 78%, Se 22%", "motion": "stretches Se–O antisymmetrically"}]}, "ground_state": {"method": "r²SCAN", "program": "dft", "energy_above_hull_meV_per_atom": 0, "magnetic_order": "none"}, "notes_on_the_results": {"notes": ["The second strongest line, at 210 cm⁻¹, is 100% as strong as the strongest, so a small error could make them change places.", "The Born charges, as means over directions and each element's atoms, are 4.28 for Bi, 4.08 for Se and −2.29 for O. A line's dipole needn't follow from the mean Born charges, since their principal values run from 3.15 to 5.64 for Bi, from 3.40 to 5.15 for Se and from −3.99 to −1.08 for O.", "The remaining notes are on the crystal's structure and ground state.", "The ground state's band edges weren't searched for again with spin–orbit coupling, so its gap with that may be too wide.", "Without spin–orbit coupling, a wide gap in r²SCAN of an oxide of Bi is typically within about 10% of the measured edge of absorption."]}, "run_times": {"this_property": ["r²SCAN DFPT Γ-point phonons, permittivity and Born charges with their ground state (37 atoms, 25 k-points, further k-points of its own for the field's response): 4.6 min on 16 vCPUs (AMD EPYC).", "r²SCAN DFPT Γ-point phonons with their ground state (37 atoms, 80 k-points): 14 min on 16 vCPUs (AMD EPYC).", "Together these used 5.0 vCPU-hours."]}}